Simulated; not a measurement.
{"series": "Wet etching by HF₂⁻, with 3 further water molecules: In(OH)₂(H₂O) bound to an element of group V", "what_changes": "the group that leaves", "about": "These values are gathered from the members' own records, and the series may have further members that aren't given here. A pair of members is compared in the methods that have both. The methods disagree on it if two put it in opposite orders, each by more than any stated margin, and it's otherwise too close to tell if one is within that margin. Signs are counted likewise. A percentage is null where the mean size is within the margin. Agreement between methods doesn't show that they're right.", "quantities": [{"quantity": "the free-energy barrier at 25 °C, in kJ/mol, as the largest rise from the separate reactants, their complex or an intermediate", "methods_and_checks": ["Each cluster is a free molecule, whose name gives the bond that breaks after a dash, or as atoms 1 and 2 of its SMILES, and one step's rate isn't a film's etch rate. The functionals' values are def2-TZVPD single points by PySCF 2.15.1, in SMD water unless another continuum is named, on B3LYP-D4's structures, which a learned potential proposed, and with B3LYP-D4's vibrations. Any CCSD(T) is Psi4 1.11's DLPNO, with MP2's correction to the basis limit and ωB97M-V's solvation. The separate reactants are the cluster alone, and the etchant with its waters, each at 1 mol/L but for water, which is pure. Every method's barrier is along the path whose top is the lowest found by ωB97M-V, though it may start from a minimum beside that path, and every method's highest free energy is on that same path, which needn't be the lowest by the other methods. These calculations missed their check against measurements. ωB97M-V's barriers are 13 kJ/mol (17%) off on average for molecules in water, and order 49 of 53 clearly different pairs rightly, but its differences are about as far off as the measured ones are large. Against films' etch rates it's 27 kJ/mol (30%) off for Si, Ge and their compounds, and 44 (54%) too low for metals' oxides. It orders only 24 of 35 clear pairs of films rightly, and wrongly makes nitride faster than silica in dilute HF, and Ge slower than Si in H₂O₂.", "A metal starts with at most four neighbours here, fewer than it has in many solids, and so may react far more easily than its film. Its levels include its uptake of water, which is taken to be fast, so they aren't like for like with a nonmetal's. It can take up only the case's own few waters, which it shares with any second metal, so it may still have too few."], "members": [{"member": "In(OH)₂(H₂O)–PH₂", "note": "Binding first.", "ωB97M-V": 79.3, "PBE0-D3(BJ)": 71.1, "r²SCAN-D4": 69.7, "LC-ωPBE-D3(BJ)": 62.5, "ωB97M-V in C-PCM": 89.6}, {"member": "In(OH)₂(H₂O)–AsH₂", "note": "Binding first. Its record lists a doubt.", "ωB97M-V": 98.1, "PBE0-D3(BJ)": 97.9, "r²SCAN-D4": 90.0, "LC-ωPBE-D3(BJ)": 79.2, "ωB97M-V in C-PCM": 115.9}], "agreement": {"margin": 4.0, "all methods": {"on_each_member's_sign": {"agree": 2, "disagree": 0}, "on_each_pair's_order": {"agree": 1, "disagree": 0}}, "PBE0-D3(BJ) against ωB97M-V": {"on_each_member's_sign": {"agree": 2, "disagree": 0}, "on_each_pair's_order": {"agree": 1, "disagree": 0}, "mean_difference": -4.2, "mean_absolute_difference_as_percent_of_the_mean_size": 4.7, "mean_absolute_difference_in_changes_between_members_as_percent_of_their_mean_size": 42.6}, "r²SCAN-D4 against ωB97M-V": {"on_each_member's_sign": {"agree": 2, "disagree": 0}, "on_each_pair's_order": {"agree": 1, "disagree": 0}, "mean_difference": -8.85, "mean_absolute_difference_as_percent_of_the_mean_size": 10.0, "mean_absolute_difference_in_changes_between_members_as_percent_of_their_mean_size": 8.0}, "LC-ωPBE-D3(BJ) against ωB97M-V": {"on_each_member's_sign": {"agree": 2, "disagree": 0}, "on_each_pair's_order": {"agree": 1, "disagree": 0}, "mean_difference": -17.8, "mean_absolute_difference_as_percent_of_the_mean_size": 20.1, "mean_absolute_difference_in_changes_between_members_as_percent_of_their_mean_size": 11.2}, "ωB97M-V in C-PCM against ωB97M-V": {"on_each_member's_sign": {"agree": 2, "disagree": 0}, "on_each_pair's_order": {"agree": 1, "disagree": 0}, "mean_difference": 14.1, "mean_absolute_difference_as_percent_of_the_mean_size": 15.8, "mean_absolute_difference_in_changes_between_members_as_percent_of_their_mean_size": 39.9}}}, {"quantity": "the path's highest free energy above the separate reactants at 25 °C, in kJ/mol", "methods_and_checks": ["Each cluster is a free molecule, whose name gives the bond that breaks after a dash, or as atoms 1 and 2 of its SMILES, and one step's rate isn't a film's etch rate. The functionals' values are def2-TZVPD single points by PySCF 2.15.1, in SMD water unless another continuum is named, on B3LYP-D4's structures, which a learned potential proposed, and with B3LYP-D4's vibrations. Any CCSD(T) is Psi4 1.11's DLPNO, with MP2's correction to the basis limit and ωB97M-V's solvation. The separate reactants are the cluster alone, and the etchant with its waters, each at 1 mol/L but for water, which is pure. Every method's barrier is along the path whose top is the lowest found by ωB97M-V, though it may start from a minimum beside that path, and every method's highest free energy is on that same path, which needn't be the lowest by the other methods. These calculations missed their check against measurements. ωB97M-V's barriers are 13 kJ/mol (17%) off on average for molecules in water, and order 49 of 53 clearly different pairs rightly, but its differences are about as far off as the measured ones are large. Against films' etch rates it's 27 kJ/mol (30%) off for Si, Ge and their compounds, and 44 (54%) too low for metals' oxides. It orders only 24 of 35 clear pairs of films rightly, and wrongly makes nitride faster than silica in dilute HF, and Ge slower than Si in H₂O₂.", "A metal starts with at most four neighbours here, fewer than it has in many solids, and so may react far more easily than its film. Its levels include its uptake of water, which is taken to be fast, so they aren't like for like with a nonmetal's. It can take up only the case's own few waters, which it shares with any second metal, so it may still have too few."], "members": [{"member": "In(OH)₂(H₂O)–PH₂", "ωB97M-V": 54.6, "PBE0-D3(BJ)": 48.3, "r²SCAN-D4": 31.1, "LC-ωPBE-D3(BJ)": 44.7, "ωB97M-V in C-PCM": 42.2}, {"member": "In(OH)₂(H₂O)–AsH₂", "ωB97M-V": 70.6, "PBE0-D3(BJ)": 67.5, "r²SCAN-D4": 51.8, "LC-ωPBE-D3(BJ)": 59.2, "ωB97M-V in C-PCM": 69.6}], "agreement": {"margin": 4.0, "all methods": {"on_each_member's_sign": {"agree": 2, "disagree": 0}, "on_each_pair's_order": {"agree": 1, "disagree": 0}}, "PBE0-D3(BJ) against ωB97M-V": {"on_each_member's_sign": {"agree": 2, "disagree": 0}, "on_each_pair's_order": {"agree": 1, "disagree": 0}, "mean_difference": -4.7, "mean_absolute_difference_as_percent_of_the_mean_size": 7.5, "mean_absolute_difference_in_changes_between_members_as_percent_of_their_mean_size": 20.0}, "r²SCAN-D4 against ωB97M-V": {"on_each_member's_sign": {"agree": 2, "disagree": 0}, "on_each_pair's_order": {"agree": 1, "disagree": 0}, "mean_difference": -21.1, "mean_absolute_difference_as_percent_of_the_mean_size": 33.8, "mean_absolute_difference_in_changes_between_members_as_percent_of_their_mean_size": 29.4}, "LC-ωPBE-D3(BJ) against ωB97M-V": {"on_each_member's_sign": {"agree": 2, "disagree": 0}, "on_each_pair's_order": {"agree": 1, "disagree": 0}, "mean_difference": -10.6, "mean_absolute_difference_as_percent_of_the_mean_size": 17.0, "mean_absolute_difference_in_changes_between_members_as_percent_of_their_mean_size": 9.4}, "ωB97M-V in C-PCM against ωB97M-V": {"on_each_member's_sign": {"agree": 2, "disagree": 0}, "on_each_pair's_order": {"agree": 1, "disagree": 0}, "mean_difference": -6.7, "mean_absolute_difference_as_percent_of_the_mean_size": 10.7, "mean_absolute_difference_in_changes_between_members_as_percent_of_their_mean_size": 71.3}}}]}